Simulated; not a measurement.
{"title": "Ge dissolved in NbB₂", "series": ["Ge in conducting borides, oxides and phosphides, between the sites", "Ge in conducting borides, oxides and phosphides, on a metal's site", "Ge in conducting borides, oxides and phosphides, on a non-metal's site", "Guests in NbB₂, between the sites", "Guests in NbB₂, on the B site", "Guests in NbB₂, on the Nb site"], "method": "Plane-wave PAW DFT in our DFT code, in a neutral periodic cell of the ideal crystal, of fixed size, at 0 K, with no zero-point energy or spin–orbit coupling. The learned potential PET-OMat-S 1.0 proposed starting structures, and gives none of the values. r²SCAN relaxed them with quicker settings: a 2×2×2 k-mesh, a smearing of 0.2 eV, coarser grids, larger cores for a host's late metals, and plane waves that fade out around 390 eV. r²SCAN's energies are single points at those structures, on a 6×6×5 mesh (interpolated from a coarser one) with that cutoff at 390 eV and a search for lower electronic and magnetic states, and are extrapolated from a smearing of 0.1 eV to none. PBEsol, RPBE and optB86b-vdW gave single points on the coarse mesh, with spin only where r²SCAN has moments and with those structures stretched to each one's own lattice, and take r²SCAN's correction for the mesh.", "definitions": "A solution energy is that of putting one guest atom in the crystal, and is positive where that costs energy. The guest comes from diamond-cubic Ge. A removed host atom joins its own pure element (body-centred cubic Nb; α-rhombohedral B), so energies for different sites aren't for one equilibrium. A relaxation volume is by how much the defect would swell the crystal at a fixed shape (which the bulk modulus also assumes), from the cell's pressure. The strain energy is roughly what that swelling would take off the solution energy, and hasn't been taken off.", "known_errors": "These solution energies haven't been checked against measurements. In tests, a final mesh 1.6 times as dense moved 9 solution energies by 0.03 eV on average (0.9% of their size, and 0.06 eV at most). Cells of twice the size moved 15 solution energies by 0.05 eV on average (1.4% of their size, and 0.19 eV at most). VASP in our DFT code's place moved 9 solution energies by 0.01 eV on average (0.3% of their size, and 0.03 eV at most).", "host": {"name": "NbB₂", "structure": "AlB₂ type", "space_group": "P6/mmm (191)", "r²SCAN lattice constants, Å": [3.102, 3.102, 3.324], "r²SCAN bulk modulus, GPa": 297, "supercell": "192 sites, at least 12.41 Å from their images", "formation energy, eV per atom": {"r²SCAN": -0.75, "PBEsol": -0.79, "RPBE": -0.71, "optB86b-vdW": -0.74}, "r²SCAN mean Bader charges, e": {"Nb": 1.42, "B": -0.71}}, "sites": {"on the Nb site": {"solution energy, eV": {"against pure Nb": {"r²SCAN": 5.52, "PBEsol": 5.07, "RPBE": 4.94, "optB86b-vdW": 4.97}}, "agreement": "r²SCAN, PBEsol, RPBE and optB86b-vdW put it from 4.94 to 5.52 eV, a spread of 11% of r²SCAN's value.", "in r²SCAN": {"guest's nearest atoms' distances, Å": {"B": [2.44, 2.44, 2.44, 2.44, 2.44, 2.44, 2.45, 2.45, 2.45, 2.46, 2.46, 2.46], "Nb": [3.11, 3.11, 3.13, 3.13, 3.14, 3.14]}, "guest's Bader charge, e": 0.76, "guest's Bader volume, Å³": 11.2, "guest's moment, μB": 0.0, "relaxation volume, Å³": 3.0, "those distances in the perfect crystal, Å": {"B": [2.44, 2.44, 2.44, 2.44, 2.44, 2.44, 2.44, 2.44, 2.44, 2.44, 2.44, 2.44], "Nb": [3.1, 3.1, 3.1, 3.1, 3.1, 3.1]}, "guest's distance from the site, Å": 0.02, "largest move of a host atom, Å": 0.05, "strain energy of the fixed cell, eV": 0.0, "atoms around the guest (x y z from it, Å)": "B -1.53 -0.88 1.67; B -1.53 -0.88 -1.68; B 0.02 -1.78 1.67; B -1.53 0.90 1.67; B -1.53 0.90 -1.68; B 0.02 -1.78 -1.67; B 0.02 1.80 1.67; B 0.02 1.79 -1.67; B 1.57 -0.88 1.67; B 1.57 -0.88 -1.67; B 1.56 0.90 -1.67; B 1.57 0.90 1.67; Nb -3.11 0.01 0.00; Nb -1.55 -2.70 0.00; Nb -1.55 2.72 0.00; Nb 1.58 -2.70 0.00; Nb 1.58 2.71 0.00; Nb 3.14 0.01 0.00; Nb 0.02 0.01 3.37; Nb 0.02 0.01 -3.38"}}, "on the B site": {"solution energy, eV": {"against pure B": {"r²SCAN": 4.65, "PBEsol": 4.55, "RPBE": 4.63, "optB86b-vdW": 4.56}}, "agreement": "r²SCAN, PBEsol, RPBE and optB86b-vdW put it from 4.55 to 4.65 eV, a spread of 2% of r²SCAN's value.", "in r²SCAN": {"guest's nearest atoms' distances, Å": {"B": [1.98, 1.98, 1.99], "Nb": [2.57, 2.57, 2.57, 2.57, 2.57, 2.57]}, "guest's Bader charge, e": -0.62, "guest's Bader volume, Å³": 13.0, "guest's moment, μB": 0.0, "relaxation volume, Å³": 11.7, "those distances in the perfect crystal, Å": {"B": [1.79, 1.79, 1.79]}, "guest's distance from the site, Å": 0.0, "largest move of a host atom, Å": 0.2, "strain energy of the fixed cell, eV": 0.07, "atoms around the guest (x y z from it, Å)": "B 1.72 0.99 0.00; B -1.72 0.99 0.00; B 0.00 -1.99 0.00; Nb -1.62 -0.94 -1.76; Nb -1.62 -0.94 1.76; Nb 1.62 -0.94 -1.76; Nb 1.62 -0.94 1.76; Nb 0.00 1.87 1.77; Nb 0.00 1.87 -1.77; B 1.57 -2.71 0.00; B -1.57 -2.71 0.00; B 1.57 2.72 0.00; B -1.57 2.72 0.00; B 3.14 0.00 0.00; B -3.14 0.00 0.00; B 0.00 0.00 3.34; B 0.00 0.00 -3.34"}}, "added, as an interstitial": {"solution energy, eV": {"r²SCAN": 9.38, "PBEsol": 9.37, "RPBE": 9.19, "optB86b-vdW": 9.19}, "agreement": "r²SCAN, PBEsol, RPBE and optB86b-vdW put it from 9.19 to 9.38 eV, a spread of 2% of r²SCAN's value.", "in r²SCAN": {"form": "The guest is on a site of B, 0.06 Å from its centre. Empty or shared site: B (1.7 Å from the guest). An atom of B (2.0 Å from the guest) lies off the sites, 1.56 Å from an atom of B. An atom of B (2.0 Å from the guest) lies off the sites, 1.56 Å from an atom of B.", "guest's nearest atoms' distances, Å": {"B": [1.99, 1.99, 2.03, 2.03]}, "guest's moment, μB": 0.0, "relaxation volume, Å³": 22.1, "atoms around the guest (x y z from it, Å)": "B 1.70 1.03 0.00; B -1.70 1.03 0.00; B 0.00 -1.87 0.78; B 0.00 -1.87 -0.78; Nb 0.00 1.94 -1.76; Nb 0.00 1.94 1.76; Nb -1.64 -0.83 -1.91; Nb 1.64 -0.83 -1.91; Nb 1.64 -0.83 1.91; Nb -1.64 -0.83 1.91; B -1.44 -2.58 0.00; B 1.44 -2.58 0.00; B 3.12 0.05 0.00; B -3.12 0.05 0.00; B 1.56 2.77 0.00; B -1.57 2.77 0.00; B 0.00 0.08 -3.38; B 0.00 0.08 3.38; B 3.04 -1.72 0.00; B -3.04 -1.72 0.00", "strain energy of the fixed cell, eV": 0.26}}}, "notes_on_the_results": {"doubts": ["In r²SCAN this ideal crystal would gain by forming vacancies at any chemical potentials, so a real one probably differs from it, and nothing is given for an equilibrium."]}, "run_times": ["r²SCAN relaxation of the perfect supercell, in our DFT code (192 atoms): 84 s on 16 vCPUs (AMD EPYC).", "r²SCAN single points at the full cutoff, on the fine mesh with a search for lower electronic states, and on the coarse mesh, in our DFT code (192 atoms): 821 s on 16 vCPUs (AMD EPYC).", "single points in PBEsol, RPBE, optB86b-vdW, in our DFT code (192 atoms): 158 s on 8 vCPUs (AMD EPYC).", "relaxations of a reference crystal or molecule in each functional, in our DFT code, 8 runs (1 to 36 atoms): 5 to 49 s each on 8 vCPUs (AMD EPYC).", "a search for single sites' forms with the learned potential PET-OMat-S 1.0, which only proposes structures, 2 runs (192 atoms): 70 to 73 s each on 4 vCPUs (AMD EPYC).", "r²SCAN relaxations of one site, in our DFT code, 2 runs (192 atoms): 125 to 143 s each on 8 vCPUs (AMD EPYC 9755).", "r²SCAN single points at the full cutoff, on the fine mesh with a search for lower electronic states, and on the coarse mesh, in our DFT code, 8 runs (192 to 193 atoms): 31 to 47 s each on one H100.", "single points in PBEsol, RPBE, optB86b-vdW, in our DFT code, 3 runs (192 to 193 atoms): 12 to 42 s each on one H100.", "a search for forms and paths with the learned potential PET-OMat-S 1.0, which only proposes structures (193 atoms): 3,844 s on 8 vCPUs (AMD EPYC).", "a stretch of the search for the lowest path, which is many r²SCAN relaxations and elastic bands, in our DFT code, 2 runs (193 atoms): 919 to 1,121 s each on one H100.", "a search for forms and paths with the learned potential PET-MAD-S 1.6, which only proposes structures (193 atoms): 3,609 s on 8 vCPUs (AMD EPYC)."]}